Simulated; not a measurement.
{"formula": "Bi3Mg2Sb3O14", "space_group": "R-3m", "property": "phonon spectrum", "method": {"name": "harmonic phonons by finite displacements in r²SCAN", "program": "Our DFT code for the forces and phonopy 4.13 for the interpolation, with our own scripts for the force constants and sums", "known_error": "In our tests of r²SCAN, 11 of 136 crystals with a measured structure had an imaginary mode, and in 7 crystals whose lowest mode was at 20i to 73i cm⁻¹, VASP's lay within 9 cm⁻¹ of it."}, "notes": ["The force constants are from frozen waves at 4 distinct wavevectors, on a superlattice that is at least 14 Å across.", "The LO–TO splitting is from Born charges and ε∞ found by perturbation theory in our DFT code with r²SCAN.", "The zone's boundary is listed only where a wave doubles the cell.", "The dispersion's lines are in the reciprocal axes of the conventional cell, and run from Γ up to the wave that doubles the primitive cell. A point with * is interpolated, which is least sure for the lowest branches, and can make a real mode imaginary. At ζ = 0 the longitudinal modes have their shift for that direction.", "A negative frequency is an imaginary one.", "Wavevectors q are in the reciprocal axes of the conventional cell.", "The vibrations are calculated without spin–orbit coupling, which can shift them with such heavy atoms.", "The remaining notes are on the crystal's structure and ground state.", "With spin–orbit coupling a gap in r²SCAN is usually too narrow, so it needn't be nearer the real one than the gap without."], "caution": "Some of these results are doubtful; see the notes after them.", "values": {"has_imaginary_modes": true, "most_imaginary_frequency_cm-1": -136, "most_imaginary_at": "Γ", "highest_frequency_cm-1": 804, "optical_frequencies_at_gamma_cm-1": [-136, -136, -62, -44, -44, 56, 56, 77, 85, 85, 136, 140, 140, 140, 177, 177, 183, 183, 199, 199, 231, 231, 241, 248, 249, 272, 279, 279, 293, 294, 294, 300, 334, 334, 336, 355, 355, 367, 367, 374, 391, 391, 395, 433, 433, 458, 478, 478, 481, 503, 531, 584, 584, 614, 636, 654, 654, 706, 706, 711, 746, 788, 788], "frequencies_at_zone_boundary_cm-1": {"q = (1/2, 0, 1/2)": [-133, -98, -45, 45, 51, 55, 62, 75, 83, 104, 108, 118, 126, 132, 134, 135, 157, 170, 172, 185, 203, 213, 221, 235, 238, 240, 246, 263, 269, 275, 284, 302, 303, 313, 315, 324, 325, 329, 354, 363, 365, 371, 380, 385, 397, 401, 408, 453, 466, 474, 478, 494, 516, 550, 576, 601, 632, 635, 673, 675, 678, 690, 727, 758, 797, 798], "q = (0, 0, 3/2)": [-129, -129, -58, -18, -18, 43, 43, 94, 94, 96, 96, 117, 150, 161, 164, 164, 169, 169, 171, 186, 186, 190, 190, 217, 237, 237, 248, 267, 267, 276, 288, 290, 295, 310, 318, 318, 333, 333, 347, 347, 373, 373, 375, 388, 388, 397, 397, 452, 457, 479, 485, 498, 498, 586, 613, 613, 613, 637, 637, 672, 699, 699, 746, 752, 790, 790], "q = (0, 1/2, 1)": [-125, -108, -45, 34, 59, 63, 64, 79, 88, 107, 109, 118, 121, 143, 150, 155, 166, 168, 183, 187, 201, 224, 228, 228, 231, 238, 246, 259, 265, 269, 298, 304, 309, 311, 322, 324, 324, 325, 334, 359, 362, 374, 375, 383, 390, 391, 404, 452, 465, 478, 481, 482, 511, 571, 587, 609, 615, 621, 669, 675, 691, 705, 726, 755, 787, 802]}, "dispersion_cm-1": {"(ζ, 0, 0)": {"ζ = 0": [-136, -127, -62, -44, -44, 0, 0, 0, 56, 77, 82, 85, 94, 136, 140, 140, 163, 177, 178, 183, 183, 199, 201, 231, 241, 248, 249, 269, 272, 279, 293, 294, 294, 300, 318, 334, 334, 336, 355, 365, 367, 374, 391, 391, 395, 418, 433, 458, 478, 478, 481, 503, 507, 531, 584, 584, 614, 636, 654, 669, 706, 711, 746, 748, 788, 788], "ζ = 3/4*": [-132, -112, -50, -12, 46, 48, 66, 87, 96, 96, 100, 119, 122, 137, 153, 154, 160, 170, 177, 182, 198, 206, 217, 226, 239, 243, 247, 252, 264, 268, 291, 300, 310, 312, 314, 316, 325, 337, 356, 360, 361, 368, 369, 383, 389, 404, 406, 447, 467, 478, 485, 489, 506, 572, 590, 616, 622, 627, 654, 659, 697, 728, 735, 739, 792, 794], "ζ = 3/2": [-125, -108, -45, 34, 59, 63, 64, 79, 88, 107, 109, 118, 121, 143, 150, 155, 166, 168, 183, 187, 201, 224, 228, 228, 231, 238, 246, 259, 265, 269, 298, 304, 309, 311, 322, 324, 324, 325, 334, 359, 362, 374, 375, 383, 390, 391, 404, 452, 465, 478, 481, 482, 511, 571, 587, 609, 615, 621, 669, 675, 691, 705, 726, 755, 787, 802]}, "(ζ, ζ, 0)": {"ζ = 0": [-136, -127, -62, -44, -44, 0, 0, 0, 56, 77, 82, 85, 94, 136, 140, 140, 163, 177, 178, 183, 183, 199, 201, 231, 241, 248, 249, 269, 272, 279, 293, 294, 294, 300, 318, 334, 334, 336, 355, 365, 367, 374, 391, 391, 395, 418, 433, 458, 478, 478, 481, 503, 507, 531, 584, 584, 614, 636, 654, 669, 706, 711, 746, 748, 788, 788], "ζ = 1/3*": [-120, -114, 29, 36, 43, 62, 76, 84, 104, 104, 106, 111, 122, 134, 135, 144, 155, 176, 196, 206, 208, 212, 216, 223, 232, 243, 258, 268, 277, 278, 289, 297, 300, 306, 310, 315, 324, 336, 341, 344, 371, 381, 383, 385, 388, 395, 402, 451, 469, 479, 480, 484, 513, 559, 585, 594, 622, 645, 659, 690, 691, 695, 698, 778, 778, 804], "ζ = 1/2": [-125, -108, -45, 34, 59, 63, 64, 79, 88, 107, 109, 118, 121, 143, 150, 155, 166, 168, 183, 187, 201, 224, 228, 228, 231, 238, 246, 259, 265, 269, 298, 304, 309, 311, 322, 324, 324, 325, 334, 359, 362, 374, 375, 383, 390, 391, 404, 452, 465, 478, 481, 482, 511, 571, 587, 609, 615, 621, 669, 675, 691, 705, 726, 755, 787, 802]}, "(0, 0, ζ)": {"ζ = 0": [-136, -136, -62, -44, -44, 0, 0, 0, 56, 56, 85, 85, 126, 136, 140, 140, 154, 177, 177, 183, 183, 199, 199, 231, 231, 241, 248, 266, 279, 279, 281, 294, 294, 300, 311, 334, 334, 336, 355, 355, 367, 367, 391, 391, 395, 429, 433, 433, 472, 478, 478, 481, 503, 553, 584, 584, 614, 654, 654, 706, 706, 711, 721, 746, 788, 788], "ζ = 3/4*": [-133, -133, -60, -32, -32, 37, 37, 68, 68, 80, 89, 89, 142, 145, 152, 152, 161, 171, 171, 190, 190, 198, 198, 227, 235, 235, 249, 273, 273, 273, 285, 294, 302, 309, 309, 325, 326, 326, 353, 353, 366, 366, 384, 388, 388, 416, 416, 437, 469, 476, 492, 492, 495, 572, 596, 596, 614, 648, 648, 686, 702, 702, 742, 746, 789, 789], "ζ = 3/2": [-129, -129, -58, -18, -18, 43, 43, 94, 94, 96, 96, 117, 150, 161, 164, 164, 169, 169, 171, 186, 186, 190, 190, 217, 237, 237, 248, 267, 267, 276, 288, 290, 295, 310, 318, 318, 333, 333, 347, 347, 373, 373, 375, 388, 388, 397, 397, 452, 457, 479, 485, 498, 498, 586, 613, 613, 613, 637, 637, 672, 699, 699, 746, 752, 790, 790]}}, "density_of_states": {"bin_width_cm-1": 50, "percent_of_modes": [3, 7, 8, 8, 9, 8, 10, 10, 3, 7, 2, 3, 4, 5, 3, 3, 1], "percent_imaginary": 4.9}, "mean_frequency_cm-1": null, "zero_point_energy_meV_per_atom": null, "vibrational_entropy_J_per_K_mol_atoms": null, "isochoric_heat_capacity_J_per_K_mol_atoms": null}, "structure": {"cell": {"a": 7.404, "c": 17.713}, "sites": [["Bi", "9d", 0.5, 0, 0.5], ["Mg", "3a", 0, 0, 0], ["Mg", "3b", 0, 0, 0.5], ["Sb", "9e", 0.5, 0, 0], ["O", "6c", 0, 0, 0.1113], ["O", "18h", 0.1345, 0.8655, 0.6866], ["O", "18h", 0.1426, 0.8574, 0.4419]], "relaxed_in": "r²SCAN", "starting_structure": "a guess, made by putting other elements into another crystal's structure, and relaxing or resizing it with learned potentials"}, "ground_state": {"method": "r²SCAN", "program": "our DFT code", "energy_above_hull_meV_per_atom": 7, "magnetic_order": "none"}, "notes_on_the_results": {"notes": ["There are imaginary modes at 4 of the 4 wavevectors that were calculated. The lowest calculated mode is 136i cm⁻¹ at Γ. It has 81% of its kinetic energy on Mg and 14% on O, and moves the atoms mostly perpendicular to c. Mg moves furthest. So the crystal would distort at 0 K, unless zero-point motion prevents it. Heat can make such a structure stable, which harmonic phonons can't show.", "The optical frequencies at Γ are without the shift of the longitudinal modes, which takes none above the highest.", "The sums over the modes don't count as values, since they need every mode to be real. With every imaginary mode, which is 4.9% of all, taken as a real one of the same size, the sums over the zone give a mean frequency of 336 cm⁻¹, a zero-point energy of 62.5 meV per atom, and at 298 K an entropy of 22.4 and a heat capacity of 19.5 J/(K·mol of atoms). The lowest gap in the spectrum runs from 516 to 531 cm⁻¹.", "The remaining notes are on the crystal's structure and ground state.", "Without spin–orbit coupling, a wide gap in r²SCAN of an oxide of Bi is typically within about 10% of the measured edge of absorption."]}, "run_times": {"this_property": ["Our DFT code, r²SCAN single point (22 atoms, 4×4×4 k-mesh): 16 s on 4 vCPUs (AMD EPYC).", "Our DFT code, r²SCAN single point, 52 runs: from 10 s (22 atoms, 4×4×4 k-mesh) to 48 s (44 atoms, 32 k-points) on 16 vCPUs (AMD EPYC), summing to 26 min.", "Our DFT code, r²SCAN single point, 18 runs: from 11 s (22 atoms, 4×4×4 k-mesh) to 51 s (44 atoms, 32 k-points) on 16 vCPUs (AMD EPYC), summing to 8.2 min.", "Our DFT code, r²SCAN DFPT permittivity and Born charges with their ground state (22 atoms, 50 k-points, further k-points of its own for the field's response): 24 s on 16 vCPUs (AMD EPYC).", "phonopy, phonon spectrum and thermal properties from given force constants (22 atoms): 4 s on 4 vCPUs (AMD EPYC).", "phonopy, phonon density of states from given force constants (22 atoms): 2 s on 4 vCPUs (AMD EPYC).", "phonopy, phonon dispersion from given force constants (22 atoms): 2 s on 4 vCPUs (AMD EPYC).", "Together these used 9.1 vCPU-hours."]}}